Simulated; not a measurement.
{"material": "P4₂/mnm SnO₂(100) on P2₁3 FeSi(100)", "family": "junctions of semiconductors and insulators", "design": {"substrate": "FeSi", "film": "SnO2", "fit": 1}, "method": "One abrupt interface between two stoichiometric slabs in vacuum, at 0 K, with the film strained to the substrate. Indices are on the axes of each space group's standard setting. Each crystal was relaxed beforehand in r²SCAN+rVV10 in VASP. The learned potential PET-MAD ranked its faces and endings, and with D3 chose the arrangement, and but for magnetic metals and some other magnets set the film's thinning and inner displacements and each slab's far face, which DFT holds as they are. r²SCAN+rVV10 in our DFT code (PAW, 480 eV, dipole correction) relaxed up to 6 Å on each side of the interface, and the same atoms of each slab alone, for up to three pairs of endings. The values are those of the pair with the highest work of separation less the cost of its two cuts, which is the potential's less what the bare slabs gain in DFT. Band edges are those of the unstrained bulk crystals in HSE06, plus any spin–orbit shift from r²SCAN in VASP, lined up by the atoms' potentials in each slab's middle, and followed to the interface along any field there.", "check_against_measurements": {"summary": "The valence offsets were compared with published measurements on 103 pairs, whatever face was measured, and the conduction offsets on 40, many of them derived from measured gaps. They were 0.91 and 0.93 eV off (root mean square). Half of the valence offsets were within 0.38 eV, but 19 missed by over 1 eV, and the worst by 3.9 eV. Sorted afterwards, those with a face that is said to be made neutral by a partly filled plane, or with a warning of a field, did no better than predicting no change, and those with a gap of over 6 eV were about 1.2 eV off. The work and the dipole are unchecked. About a fifth of the library was added after this comparison: most of its magnets, ordered alloys and semimetals, every crystal of over 24 atoms, and those with Pr, Nd or a noble gas.", "properties": {"valence offset": {"bar": "missed, with a mean error in a change of 0.92 eV, against a bar of 0.35 and 1.76 for predicting no change", "least_change_taken_as_resolved": "0.95 eV"}, "conduction offset": {"bar": "missed, with a mean error in a change of 0.70 eV, against a bar of 0.35 and 1.42 for predicting no change", "least_change_taken_as_resolved": "0.95 eV"}}}, "warnings": ["FeSi is taken to have no magnetic order, and so has no spin here, whether or not r²SCAN would give it a moment.", "Nothing tests how far the two crystals would react in time, or whether this interface could be grown. Other faces, endings or oxygen contents can give very different values."], "caution": "Some of these results are doubtful; see the notes after them.", "substrate": {"formula": "FeSi", "space_group": "P2_13", "lattice_lengths_A": [4.399, 4.399, 4.399], "face": "(100)", "cells_in_the_ending": 1, "outer_planes_before_relaxing": "FeSi, FeSi at 0.9 Å, FeSi at 2.2 Å", "on_the_relaxed_bare_face": "each element's outermost atom lies at a depth of 0.0 Å for Si and 0.0 Å for Fe", "hse06_gap_eV": 1.46, "r2scan_rvv10_gap_without_spin_orbit_coupling_eV": 0.33, "spin_orbit_coupling_included": false, "bare_ionisation_energy_eV": 5.31, "bare_electron_affinity_eV": 3.86}, "film": {"formula": "SnO2", "space_group": "P4_2/mnm", "lattice_lengths_A": [4.752, 4.752, 3.205], "face": "(100)", "cells_in_the_ending": 1, "outer_planes_before_relaxing": "O, Sn at 0.9 Å, O at 1.8 Å, O at 2.4 Å", "on_the_relaxed_bare_face": "each element's outermost atom lies at a depth of 0.0 Å for O and 1.0 Å for Sn", "note": "The lattice lengths are the unstrained crystal's, and the bare levels the strained film's.", "hse06_gap_eV": 2.85, "r2scan_rvv10_gap_without_spin_orbit_coupling_eV": 1.75, "spin_orbit_coupling_included": true, "bare_ionisation_energy_eV": 9.32, "bare_electron_affinity_eV": 6.46}, "fit": "4 cells of SnO₂(100) on 3 of FeSi(100), with [001] along [011], in 58.0 Å² and 228 atoms; the film is strained by −1.8% and −2.9% in the plane and +2.9% along its normal", "values": {"valence_offset_eV": -2.22, "conduction_offset_eV": -0.82, "work_of_separation_J_per_m2": 1.8, "shortest_distance_across_A": 1.68, "interface_dipole_eV": 1.78, "alignment": "staggered (type II), with the lower conduction edge in SnO₂ and the higher valence edge in FeSi"}, "standard_errors": {"valence_offset_eV": 0.2, "conduction_offset_eV": 0.2, "interface_dipole_eV": 0.2}, "definitions": {"valence_offset_eV": "The film's valence edge less the substrate's.", "conduction_offset_eV": "The film's conduction edge less the substrate's.", "work_of_separation_J_per_m2": "The energy to part the interface into two relaxed slabs, with the film still strained.", "shortest_distance_across_A": "The shortest distance between an atom of the substrate and one of the film.", "interface_dipole_eV": "How far joining raises the film's levels against the substrate's, from where a common vacuum level puts them.", "standard_errors": "Rough allowances for tied endings, a field in a slab, charge in r²SCAN's bands or a semimetal's gap on the k-mesh. They aren't statistical, and leave out the method's own error."}, "search": ["the learned potential PET-MAD, with D3's dispersion, relaxed 32 placings, and has a work of separation of 1.94 J/m² for this one", "FeSi ends, before relaxing and in one cell of its face, in FeSi, FeSi at 0.9 Å, FeSi at 2.2 Å", "SnO₂ ends, before relaxing and in one cell of its face, in O, Sn at 0.9 Å, O at 1.8 Å, O at 2.4 Å"], "other_endings": [], "bonding": "shortest distance across 1.68 Å (O–Si, the film's atom first); contacts within 1.17 times their covalent radii and 0.7 Å of both atoms' shortest: O–Si 5.2 per nm² at 1.68–1.79 Å, O–Fe 5.2 per nm² at 1.83–2.05 Å, Sn–Fe 5.2 per nm² at 2.46–3.04 Å", "structure": {"cell_A": [[4.399, 4.399, 0.0], [-8.797, 4.399, 0.0], [0.0, 0.0, 57.6]], "symbols": "Fe Si Si Fe Fe Si Si Fe Fe Si Si Fe Fe Si Si Fe Fe Si Si Fe Fe Si Si Fe Fe Si Si Fe Fe Si Si Fe Fe Si Si Fe Fe Si Si Fe Fe Si Si Fe Fe Si Si Fe Fe Si Si Fe Fe Si Si Fe Fe Si Si Fe Fe Si Si Fe Fe Si Si Fe Fe Si Si Fe Fe Si Si Fe Fe Si Si Fe Fe Si Si Fe Fe Si Si Fe Fe Si Si Fe Fe Si Si Fe Fe Si Si Fe Fe Si Si Fe Fe Si Si Fe Fe Si Si Fe Fe Si Si Fe Fe Si Si Fe Fe Si Si Fe Fe Si Si Fe Fe Si Si Fe O Sn O O Sn O O Sn O O Sn O O Sn O O Sn O O Sn O O Sn O O Sn O O Sn O O Sn O O Sn O O Sn O O Sn O O Sn O O Sn O O Sn O O Sn O O Sn O O Sn O O Sn O O Sn O O Sn O O Sn O O Sn O O Sn O O Sn O O Sn O O Sn O O Sn O O Sn O O Sn O", "substrate_atoms": 132, "positions_from_the_learned_potential_A": [[-2.71, 7.01, 7.24], [-0.51, 6.18, 7.21], [-2.6, 4.8, 7.88], [-4.86, 3.94, 8.09], [-3.92, 6.09, 9.32], [-1.79, 7.0, 9.36], [-4.0, 8.39, 10.18], [-1.71, 4.89, 10.27], [-2.69, 7.09, 11.47], [-0.41, 6.2, 11.57], [-2.6, 4.8, 12.36], [-4.9, 3.9, 12.46], [-3.9, 6.1, 13.67], [-1.8, 7.0, 13.76], [-4.0, 8.4, 14.56], [-1.7, 4.9, 14.66], [-2.7, 7.09, 15.87], [-0.4, 6.2, 15.96], [-2.6, 4.8, 16.76], [-4.9, 3.9, 16.86], [-3.9, 6.1, 18.06], [-1.8, 7.0, 18.16], [-4.0, 8.4, 18.96], [-1.7, 4.9, 19.06], [-2.7, 7.09, 20.26], [-0.4, 6.2, 20.36], [-2.6, 4.8, 21.16], [-4.9, 3.9, 21.26], [-3.9, 6.1, 22.46], [-1.8, 7.0, 22.56], [-4.0, 8.4, 23.36], [-1.7, 4.9, 23.46], [-2.7, 7.09, 24.66], [-0.4, 6.2, 24.76], [-2.61, 4.8, 25.54], [-4.9, 3.91, 25.65], [-3.9, 6.1, 26.83], [-1.8, 7.01, 26.91], [-4.02, 8.39, 27.74], [-1.71, 4.91, 27.74], [-2.67, 7.06, 28.93], [-0.4, 6.18, 29.18], [-2.76, 4.86, 29.78], [-4.81, 3.87, 30.04], [1.69, 2.61, 7.24], [-4.91, 6.18, 7.21], [-7.0, 4.8, 7.88], [3.94, 3.94, 8.09], [0.48, 1.69, 9.32], [-6.19, 7.0, 9.36], [0.4, 3.99, 10.18], [-6.11, 4.89, 10.27], [1.71, 2.69, 11.47], [-4.81, 6.2, 11.57], [-7.0, 4.8, 12.36], [3.9, 3.9, 12.46], [0.5, 1.7, 13.67], [2.6, 2.6, 13.76], [0.4, 4.0, 14.56], [-6.1, 4.9, 14.66], [1.7, 2.7, 15.87], [-4.8, 6.2, 15.96], [-7.0, 4.8, 16.76], [3.9, 3.9, 16.86], [0.5, 1.7, 18.06], [2.6, 2.6, 18.16], [0.4, 4.0, 18.96], [-6.1, 4.9, 19.06], [1.7, 2.7, 20.26], [-4.8, 6.2, 20.36], [-7.0, 4.8, 21.16], [3.9, 3.9, 21.26], [0.5, 1.7, 22.46], [2.6, 2.6, 22.56], [0.4, 4.0, 23.36], [-6.1, 4.9, 23.46], [1.7, 2.7, 24.66], [-4.8, 6.2, 24.76], [-7.0, 4.82, 25.57], [3.9, 3.9, 25.65], [0.51, 1.72, 26.88], [2.6, 2.63, 27.02], [0.4, 3.99, 27.81], [-6.08, 4.95, 27.89], [1.7, 2.68, 29.2], [-4.74, 6.16, 29.4], [-7.18, 4.8, 29.87], [3.88, 3.97, 29.94], [-2.71, 2.61, 7.24], [-0.51, 1.78, 7.21], [1.8, 4.8, 7.88], [-0.46, 3.94, 8.09], [0.48, 6.09, 9.32], [-1.79, 2.6, 9.36], [-4.0, 3.99, 10.18], [2.69, 4.89, 10.27], [-2.69, 2.69, 11.47], [-0.41, 1.8, 11.57], [1.8, 4.8, 12.36], [-0.5, 3.9, 12.46], [0.5, 6.1, 13.67], [-1.8, 2.6, 13.76], [-4.0, 4.0, 14.56], [2.7, 4.9, 14.66], [-2.7, 2.7, 15.87], [-0.4, 1.8, 15.96], [1.8, 4.8, 16.76], [-0.5, 3.9, 16.86], [0.5, 6.1, 18.06], [-1.8, 2.6, 18.16], [-4.0, 4.0, 18.96], [2.7, 4.9, 19.06], [-2.7, 2.7, 20.26], [-0.4, 1.8, 20.36], [1.8, 4.8, 21.16], [-0.5, 3.9, 21.26], [0.5, 6.1, 22.46], [-1.8, 2.6, 22.56], [-4.0, 4.0, 23.36], [2.7, 4.9, 23.46], [-2.7, 2.7, 24.66], [-0.4, 1.8, 24.76], [1.79, 4.79, 25.56], [-0.49, 3.9, 25.65], [0.5, 6.09, 26.83], [-1.78, 2.58, 26.92], [-4.02, 3.98, 27.76], [2.67, 4.88, 27.86], [-2.68, 2.64, 28.97], [-0.43, 1.79, 29.26], [1.68, 4.82, 30.1], [-0.7, 4.0, 29.93], [-0.97, 1.0, 50.39], [1.88, 4.74, 49.34], [-2.21, 2.23, 48.49], [2.79, 3.84, 47.76], [-4.2, 8.63, 46.88], [0.87, 5.75, 45.96], [-0.78, 0.81, 45.36], [1.85, 4.77, 44.44], [-2.08, 2.1, 43.47], [2.87, 3.75, 42.96], [-4.2, 8.62, 41.99], [0.83, 5.78, 41.02], [-0.82, 0.83, 40.52], [1.85, 4.77, 39.55], [-2.08, 2.1, 38.58], [2.87, 3.75, 38.08], [-4.2, 8.62, 37.1], [0.86, 5.77, 36.19], [-0.77, 0.79, 35.58], [1.84, 4.78, 34.72], [-2.13, 2.15, 33.79], [2.82, 3.7, 33.24], [-4.33, 8.73, 32.31], [1.3, 5.4, 31.63], [-4.27, 4.3, 50.39], [-5.81, 3.64, 49.34], [-5.51, 5.53, 48.49], [-4.91, 2.74, 47.76], [-3.1, 3.13, 46.88], [-6.83, 4.65, 45.96], [-4.08, 4.1, 45.36], [-5.85, 3.67, 44.44], [-5.37, 5.4, 43.47], [-4.83, 2.65, 42.96], [-3.1, 3.12, 41.99], [-6.86, 4.68, 41.02], [-4.12, 4.13, 40.52], [-5.85, 3.67, 39.55], [-5.37, 5.4, 38.58], [-4.83, 2.65, 38.08], [-3.1, 3.12, 37.1], [-6.84, 4.66, 36.12], [-4.07, 4.1, 35.53], [-5.84, 3.67, 34.61], [-5.39, 5.42, 33.64], [-4.85, 2.6, 33.08], [-3.07, 3.08, 32.13], [-6.25, 4.48, 31.27], [1.23, 3.2, 50.39], [-0.31, 2.54, 49.34], [-0.01, 4.43, 48.49], [0.59, 1.64, 47.76], [-6.4, 6.43, 46.88], [-1.33, 3.55, 45.96], [1.42, 3.0, 45.36], [-0.35, 2.57, 44.44], [0.12, 4.3, 43.47], [0.67, 1.55, 42.96], [-6.4, 6.42, 41.99], [-1.37, 3.58, 41.02], [1.38, 3.03, 40.52], [-0.35, 2.57, 39.55], [0.12, 4.3, 38.58], [0.67, 1.55, 38.08], [-6.4, 6.42, 37.1], [-1.35, 3.57, 36.19], [1.4, 3.02, 35.63], [-0.36, 2.58, 34.72], [0.07, 4.35, 33.86], [0.71, 1.6, 33.2], [-6.42, 6.45, 32.15], [-1.03, 3.17, 31.61], [-2.07, 6.5, 50.39], [-3.61, 5.84, 49.34], [-3.31, 7.73, 48.49], [-2.71, 4.93, 47.76], [-0.91, 5.33, 46.88], [-4.63, 6.85, 45.96], [-1.88, 6.3, 45.36], [-3.65, 5.87, 44.44], [-3.17, 7.6, 43.47], [-2.63, 4.85, 42.96], [-0.9, 5.32, 41.99], [-4.67, 6.88, 41.02], [-1.92, 6.33, 40.52], [-3.65, 5.87, 39.55], [-3.17, 7.6, 38.58], [-2.63, 4.85, 38.08], [-0.9, 5.32, 37.1], [-4.64, 6.87, 36.13], [-1.88, 6.3, 35.53], [-3.65, 5.88, 34.61], [-3.2, 7.64, 33.62], [-2.65, 4.9, 33.04], [-0.79, 5.18, 32.25], [-4.63, 6.73, 31.12]], "relaxed_positions_A": [[-2.71, 7.01, 7.24], [-0.51, 6.18, 7.21], [-2.6, 4.8, 7.88], [-4.86, 3.94, 8.09], [-3.92, 6.09, 9.32], [-1.79, 7.0, 9.36], [-4.0, 8.39, 10.18], [-1.71, 4.89, 10.27], [-2.69, 7.09, 11.47], [-0.41, 6.2, 11.57], [-2.6, 4.8, 12.36], [-4.9, 3.9, 12.46], [-3.9, 6.1, 13.67], [-1.8, 7.0, 13.76], [-4.0, 8.4, 14.56], [-1.7, 4.9, 14.66], [-2.7, 7.09, 15.87], [-0.4, 6.2, 15.96], [-2.6, 4.8, 16.76], [-4.9, 3.9, 16.86], [-3.9, 6.1, 18.06], [-1.8, 7.0, 18.16], [-4.0, 8.4, 18.96], [-1.7, 4.9, 19.06], [-2.7, 7.09, 20.26], [-0.4, 6.2, 20.36], [-2.6, 4.8, 21.16], [-4.9, 3.9, 21.26], [-3.9, 6.1, 22.46], [-1.8, 7.0, 22.56], [-4.0, 8.4, 23.36], [-1.7, 4.9, 23.46], [-2.7, 7.09, 24.66], [-0.4, 6.2, 24.76], [-2.6, 4.8, 25.56], [-4.9, 3.91, 25.65], [-3.91, 6.1, 26.84], [-1.8, 7.01, 26.93], [-4.0, 8.37, 27.75], [-1.69, 4.9, 27.77], [-2.68, 7.04, 28.98], [-0.39, 6.18, 29.14], [-2.75, 4.84, 29.78], [-4.79, 3.85, 30.06], [1.69, 2.61, 7.24], [-4.91, 6.18, 7.21], [-7.0, 4.8, 7.88], [3.94, 3.94, 8.09], [0.48, 1.69, 9.32], [-6.19, 7.0, 9.36], [0.4, 3.99, 10.18], [-6.11, 4.89, 10.27], [1.71, 2.69, 11.47], [-4.81, 6.2, 11.57], [-7.0, 4.8, 12.36], [3.9, 3.9, 12.46], [0.5, 1.7, 13.67], [2.6, 2.6, 13.76], [0.4, 4.0, 14.56], [-6.1, 4.9, 14.66], [1.7, 2.7, 15.87], [-4.8, 6.2, 15.96], [-7.0, 4.8, 16.76], [3.9, 3.9, 16.86], [0.5, 1.7, 18.06], [2.6, 2.6, 18.16], [0.4, 4.0, 18.96], [-6.1, 4.9, 19.06], [1.7, 2.7, 20.26], [-4.8, 6.2, 20.36], [-7.0, 4.8, 21.16], [3.9, 3.9, 21.26], [0.5, 1.7, 22.46], [2.6, 2.6, 22.56], [0.4, 4.0, 23.36], [-6.1, 4.9, 23.46], [1.7, 2.7, 24.66], [-4.8, 6.2, 24.76], [-7.0, 4.81, 25.58], [3.9, 3.9, 25.66], [0.5, 1.71, 26.89], [2.61, 2.62, 27.03], [0.41, 4.01, 27.79], [-6.09, 4.94, 27.91], [1.63, 2.72, 29.2], [-4.76, 6.15, 29.4], [-7.2, 4.79, 29.87], [3.85, 3.95, 29.95], [-2.71, 2.61, 7.24], [-0.51, 1.78, 7.21], [1.8, 4.8, 7.88], [-0.46, 3.94, 8.09], [0.48, 6.09, 9.32], [-1.79, 2.6, 9.36], [-4.0, 3.99, 10.18], [2.69, 4.89, 10.27], [-2.69, 2.69, 11.47], [-0.41, 1.8, 11.57], [1.8, 4.8, 12.36], [-0.5, 3.9, 12.46], [0.5, 6.1, 13.67], [-1.8, 2.6, 13.76], [-4.0, 4.0, 14.56], [2.7, 4.9, 14.66], [-2.7, 2.7, 15.87], [-0.4, 1.8, 15.96], [1.8, 4.8, 16.76], [-0.5, 3.9, 16.86], [0.5, 6.1, 18.06], [-1.8, 2.6, 18.16], [-4.0, 4.0, 18.96], [2.7, 4.9, 19.06], [-2.7, 2.7, 20.26], [-0.4, 1.8, 20.36], [1.8, 4.8, 21.16], [-0.5, 3.9, 21.26], [0.5, 6.1, 22.46], [-1.8, 2.6, 22.56], [-4.0, 4.0, 23.36], [2.7, 4.9, 23.46], [-2.7, 2.7, 24.66], [-0.4, 1.8, 24.76], [1.79, 4.79, 25.56], [-0.49, 3.9, 25.64], [0.5, 6.1, 26.83], [-1.79, 2.6, 26.93], [-4.01, 3.98, 27.75], [2.68, 4.88, 27.85], [-2.67, 2.63, 28.97], [-0.45, 1.78, 29.25], [1.71, 4.9, 30.09], [-0.67, 3.96, 30.08], [-1.18, 1.03, 50.41], [1.68, 4.77, 49.36], [-2.41, 2.26, 48.51], [2.58, 3.87, 47.78], [-4.41, 8.66, 46.9], [0.66, 5.78, 45.99], [-0.99, 0.84, 45.38], [1.64, 4.8, 44.46], [-2.28, 2.13, 43.49], [2.66, 3.78, 42.98], [-4.4, 8.65, 42.01], [0.62, 5.81, 41.04], [-1.02, 0.86, 40.54], [1.64, 4.8, 39.57], [-2.28, 2.13, 38.6], [2.66, 3.78, 38.1], [-4.4, 8.65, 37.12], [0.66, 5.79, 36.21], [-0.98, 0.83, 35.62], [1.64, 4.79, 34.73], [-2.32, 2.14, 33.78], [2.66, 3.71, 33.27], [-4.5, 8.78, 32.32], [1.03, 5.26, 31.59], [-4.48, 4.33, 50.41], [-6.02, 3.67, 49.36], [-5.71, 5.56, 48.51], [-5.12, 2.77, 47.78], [-3.31, 3.16, 46.9], [-7.03, 4.68, 45.99], [-4.29, 4.13, 45.38], [-6.06, 3.7, 44.46], [-5.58, 5.43, 43.49], [-5.03, 2.68, 42.98], [-3.31, 3.15, 42.01], [-7.07, 4.71, 41.04], [-4.32, 4.16, 40.54], [-6.06, 3.7, 39.57], [-5.58, 5.43, 38.6], [-5.03, 2.68, 38.1], [-3.31, 3.15, 37.12], [-7.05, 4.69, 36.16], [-4.29, 4.14, 35.6], [-6.05, 3.71, 34.64], [-5.59, 5.46, 33.68], [-5.03, 2.61, 33.2], [-3.3, 3.09, 32.15], [-6.33, 4.46, 31.27], [1.02, 3.23, 50.41], [-0.52, 2.57, 49.36], [-0.22, 4.46, 48.51], [0.38, 1.67, 47.78], [-6.61, 6.46, 46.9], [-1.54, 3.58, 45.99], [1.21, 3.04, 45.38], [-0.56, 2.6, 44.46], [-0.08, 4.33, 43.49], [0.46, 1.58, 42.98], [-6.6, 6.45, 42.01], [-1.57, 3.61, 41.04], [1.17, 3.06, 40.54], [-0.56, 2.6, 39.57], [-0.08, 4.33, 38.6], [0.46, 1.58, 38.1], [-6.6, 6.45, 37.12], [-1.55, 3.59, 36.21], [1.18, 3.05, 35.67], [-0.57, 2.6, 34.72], [-0.14, 4.38, 33.88], [0.55, 1.63, 33.25], [-6.58, 6.48, 32.12], [-1.21, 3.2, 31.65], [-2.28, 6.53, 50.41], [-3.82, 5.87, 49.36], [-3.51, 7.76, 48.51], [-2.92, 4.97, 47.78], [-1.11, 5.36, 46.9], [-4.84, 6.88, 45.99], [-2.09, 6.33, 45.38], [-3.86, 5.9, 44.46], [-3.38, 7.63, 43.49], [-2.83, 4.88, 42.98], [-1.11, 5.35, 42.01], [-4.87, 6.91, 41.04], [-2.12, 6.36, 40.54], [-3.86, 5.9, 39.57], [-3.38, 7.63, 38.6], [-2.83, 4.88, 38.1], [-1.11, 5.35, 37.12], [-4.85, 6.9, 36.16], [-2.1, 6.35, 35.6], [-3.86, 5.91, 34.65], [-3.4, 7.67, 33.66], [-2.85, 4.89, 33.15], [-1.06, 5.25, 32.32], [-4.75, 6.7, 31.1]], "largest_force_eV_per_A": 0.057}, "notes_on_the_results": {"warnings": ["Alone, the slab of FeSi has states deep in its gap, as a face that isn't fully reconstructed does. Its bare levels, the dipole and the work may therefore be far from a real surface's, and so may the line-up where the crystals hardly bond.", "In r²SCAN's narrower gaps the two crystals' bands overlap, so charge that passes between them may make the offsets too small.", "The crystals have begun to react or mix, and the values include that. These atoms have lost at least half of their shortest bonds to their own crystal, and are bonded to the other: 1 O of SnO₂ (from Sn to Si)."]}, "run_times": ["structure search with the learned potential PET-MAD and D3 (228 atoms): 613 s on 16 vCPUs (AMD EPYC).", "r²SCAN+rVV10 potentials and edges of a bulk crystal in our DFT code, 2 runs (6 to 8 atoms): 6 s each on 16 vCPUs (AMD EPYC, Intel Xeon).", "HSE06 band edges of a bulk crystal in our DFT code, 2 runs (6 to 8 atoms): 5 to 10 s each on 16 vCPUs (AMD EPYC).", "r²SCAN+rVV10 relaxation of a slab in our DFT code, 4 runs (96 to 228 atoms): 116 to 3,680 s each on 16 vCPUs (AMD EPYC, Intel Xeon).", "r²SCAN+rVV10 single point of a slab in our DFT code, 3 runs (96 to 228 atoms): 54 to 526 s each on 16 vCPUs (AMD EPYC, Intel Xeon)."]}